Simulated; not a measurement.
{"formula": "Ba14Sn3As12", "space_group": "R3", "property": "Bader charges", "method": {"name": "r²SCAN+rVV10, with Bader's analysis of the density", "program": "our DFT code", "known_error": "In our tests on over 100 crystals, our DFT code's and VASP's mean charges of an element differed by 0.01 e in the median, and by about 0.3 e at most, in perchlorates, where our DFT code's match a calculation with all the electrons."}, "notes": ["Sites are numbered by element in the order of the structure's list, and are given only where an element's atoms differ by 0.05 e or more.", "A Bader charge is not an oxidation state: in a salt it's usually smaller, and in an alloy it also counts how the atoms share the space.", "Our own script averages the atoms' charges, and gives any maximum of the density on a bond between two like atoms of a non-metal or metalloid to those atoms.", "The values leave out spin–orbit coupling.", "The remaining notes are on the crystal's structure and ground state.", "The gap in r²SCAN+rVV10 is typically 20 to 30% too narrow, by our tests."], "values": {"mean_charges_e": {"Ba": 1.29, "Sn": 0.33, "As": -1.59}, "charges_of_unlike_sites_e": {"Ba1": 1.26, "Ba2": 1.25, "Ba3": 1.29, "Ba4": 1.3, "Ba5": 1.29, "Ba6": 1.31, "Sn1": 0.29, "Sn2": 0.49, "Sn3": 0.2, "As1": -1.86, "As2": -1.57, "As3": -1.44, "As4": -1.48}, "mean_basin_volumes_Å3": {"Ba": 28.9, "Sn": 28.0, "As": 40.5}}, "structure": {"cell": {"a": 13.644, "c": 18.147}, "sites": [["Ba", "3a", 0, 0, 0], ["Ba", "3a", 0, 0, 0.2127], ["Ba", "9b", 0.04, 0.4406, 0.825], ["Ba", "9b", 0.0485, 0.5983, 0.0879], ["Ba", "9b", 0.0472, 0.5978, 0.5833], ["Ba", "9b", 0.0669, 0.2551, 0.6778], ["Sn", "3a", 0, 0, 0.3987], ["Sn", "3a", 0, 0, 0.5584], ["Sn", "3a", 0, 0, 0.7961], ["As", "9b", 0.1592, 0.7087, 0.7682], ["As", "9b", 0.1731, 0.4628, 0.5254], ["As", "9b", 0.1721, 0.7137, 0.2587], ["As", "9b", 0.1726, 0.4686, 0.0099]], "relaxed_in": "r²SCAN+rVV10", "starting_structure": "a guess, made by putting other elements into another crystal's structure, and relaxing or resizing it with learned potentials"}, "ground_state": {"method": "r²SCAN+rVV10", "program": "our DFT code", "energy_above_hull_meV_per_atom": 0, "magnetic_order": "none"}, "run_times": {"this_property": ["Our DFT code, r²SCAN+rVV10 single point with Bader charges (29 atoms, 50 k-points): 34 s on 16 vCPUs (AMD EPYC)."]}}